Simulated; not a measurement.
{"reaction": "WH(CH3)5 + SiH4 → WH2(CH3)4 + SiH3CH3", "what": "Exchange of ligands in the gas: CH3 on W changes places with H on the Si of SiH4.", "about": "One reaction of two uncharged molecules in the gas. The first is a precursor for atomic layer or chemical vapour deposition, a fragment of one or the product of its earlier exchanges, and the other a co-reactant, etchant, by-product or radical that it may meet. Such reactions run where doses overlap, and are only analogues of those on a surface. The reaction was listed by rule, so the same pair may react faster in another way, and its molecules may never have been made. Each is taken as a monomer, though some, such as BH3 and many of Al's, dimerise. Formulas show which atoms are joined, and no multiple bonds.", "method": {"program": "PySCF 2.15.1, in Gaussian basis sets with density fitting. Elements beyond Kr have scalar-relativistic core potentials, and lighter ones no relativity.", "search": "The learned potential OrbMol-v2 searched each molecule's shapes, conformers and spins. It sought the path from random guesses with the bonds half made, and by drawing the free molecules together, and followed each saddle down on both sides. Isomers of one complex are taken to interconvert freely.", "structures": "The lowest few forms of each molecule and the lowest path's saddles were relaxed in ωB97X-D3(BJ), in def2-TZVP with def2-SVP on C and H. So were that path's intermediates, and the reactants' complex and the deepest one where the potential binds them by over 34 kJ/mol, in one whole spin. That functional also gave the harmonic vibrations (by finite differences), the dipoles, the Mayer bond orders and the Hirshfeld charges, whose free atoms are spherical, spin-restricted Hartree–Fock ones.", "energies": "Single points on those structures in def2-TZVPD, with no counterpoise correction. ωB97M-V is the main method, and each molecule has the spin that is lowest in it. Open shells are unrestricted, and so is a singlet saddle, pair's complex or molecule with a partly filled d shell, where ωB97X-D3(BJ) finds that lower. Those states were tested for stability only in that functional, from which the others start. The d⁰ molecules of Cr, Ru and Os were tested too, unless a doubt says otherwise, but are taken as open shells only where all four functionals prefer that by 8 kJ/mol or more, since exact exchange favours it. Other singlet molecules are restricted and untested. r²SCAN has no exact exchange, and usually puts barriers too low. Spin–orbit coupling is left out, but for the levels of free O, OH and halogen atoms, which are from separate first-order PBE0 runs in our DFT code.", "CCSD(T)": "On restricted Hartree–Fock orbitals with a frozen core, in def2-TZVPP, plus MP2's change on going to def2-QZVPP. It isn't extrapolated to a complete basis. Transition metals' outer s and p shells, and the d shells of Ga to Br and In to I, are correlated in these valence bases with no counterpoise correction, which overbinds their saddles and complexes (by up to 26 kJ/mol, or 39%, in a few tests in MP2).", "thermal_terms": "Ideal gases at 1 bar, of rigid rotors with unscaled harmonic vibrations, each in one conformer. The entropy of modes under about 100 cm⁻¹ is damped by Grimme's formula. All the methods share these terms.", "rates": "Transition-state theory from the free reactants over each saddle, with Eckart's tunnelling. That is in series with their meeting, as hard spheres 5 Å across, and with the products' parting, by detailed balance with such a meeting (or for a single product, with its falling apart at kT/h). They're forward rates, in the limit of high pressure, with any complex in a steady state. An error of 10 kJ/mol changes one eightfold at 300 °C. The shared entropies' error can be tenfold too, and isn't in the spread."}, "known_errors": ["Against measurements on small molecules, ωB97M-V missed three of our five marks. Its reaction enthalpies are off by 7 kJ/mol on average (8%) in 27 cases with no transition metal, which passed, and by 20 (24%) in 14 with one, which missed. Its 16 rates of abstraction are off threefold on average, which passed. Its 12 other rates are off twentyfold, and their changes between like cases by 106%, which missed. The worst are its only two of transition metals: Ti(NMe2)4 with NH3 is ten million times too slow, for no known reason, and Fe(CO)4 with H2, which changes spin, 20,000 times too fast. Its 20 activation energies are off by 7 kJ/mol (42%), which missed. In that order CCSD(T), which lacks that Ti case, is off by 6%, 16%, elevenfold, eightfold and 21%. Four more cases have no calculated rate. Nearly all the rates are of silanes and germanes, and none is of Mo, W, Ru, Rh or Ir, nor of an exchange between centres, a silylation, an addition to an oxo or a transfer of O.", "In 47 random cases with a rate, most of them small, a separate search from other random starts gave one over ten times higher in 1 (2%), by 300,000 times, and over ten times lower in 2.", "DFT refines only the potential's lowest saddle for a stage, unless that fails. "], "molecules": {"WH(CH3)5": {"spin": "singlet", "reacting_bonds": ["W–C 2.13 Å, order 1.08"], "charges_e": ["W +0.58"], "dipole_D": 1.57, "symmetry_number": 1}, "SiH4": {"spin": "singlet", "reacting_bonds": ["Si–H 1.48 Å, order 0.96"], "charges_e": ["Si +0.29"], "dipole_D": 0.0, "symmetry_number": 12}, "WH2(CH3)4": {"spin": "singlet", "reacting_bonds": ["W–H 1.68 Å, order 0.92"], "charges_e": ["W +0.54"], "dipole_D": 1.91, "symmetry_number": 1}, "SiH3CH3": {"spin": "singlet", "reacting_bonds": ["Si–C 1.87 Å, order 1.10"], "charges_e": ["Si +0.31"], "dipole_D": 0.83, "symmetry_number": 3}}, "reaction_enthalpy_at_298_K_kJ_mol": {"ωB97M-V": -48.9, "PW6B95-D3(BJ)": -47.4, "PBE0-D3(BJ)": -52.1, "r²SCAN-D4": -48.5, "CCSD(T)": -43.3, "range": "8.8 kJ/mol, 18% of their mean size", "signs": "agree"}, "of_which_zero_point_kJ_mol": 1.8, "reaction_entropy_at_298_K_J_mol_K": 25.3, "ωB97M-V_reaction_free_energy_at_1_bar_kJ_mol": {"100 °C": -58.3, "200 °C": -60.6, "300 °C": -62.9, "400 °C": -65.1}, "paths": [{"whole_spin": "singlet", "tries": 128, "path": "The lowest found. A lower one may exist.", "stages": [{"imaginary_mode_cm-1": "220i", "enthalpy_over_the_free_reactants_at_298_K_kJ_mol": {"ωB97M-V": 30.7, "PW6B95-D3(BJ)": 23.3, "PBE0-D3(BJ)": 21.9, "r²SCAN-D4": 29.1, "range": "8.8 kJ/mol, 34% of their mean size", "signs": "agree"}, "of_which_zero_point_kJ_mol": 18.9, "entropy_at_298_K_J_mol_K": -176.2, "parting": ["W–C 2.56 Å, order 0.29", "Si–H 2.27 Å, order 0.08"], "forming": ["W–H 1.68 Å, order 0.84", "Si–C 1.99 Å, order 0.84"], "other_bonds_between_the_two": ["W–Si 2.92 Å, order 0.34", "H–Si 1.85 Å, order 0.20"], "charge_on_the_first_reactants_atoms_e": 0.08, "structure_Å": "W 0.00 0.00 0.00; C 0.11 1.99 0.76; H 0.69 1.88 1.70; H 0.73 2.56 0.05; H -0.80 2.55 0.98; C -2.06 1.16 -0.98; H -2.63 0.98 -1.91; H -2.51 1.99 -0.44; H -1.10 1.51 -1.37; C 0.34 -1.56 1.43; H 0.95 -2.35 0.94; H -0.56 -2.02 1.86; H 0.96 -1.15 2.24; C 2.14 -0.06 0.03; H 2.45 0.72 -0.69; H 2.56 -1.02 -0.31; H 2.60 0.19 1.00; C -0.01 -0.62 -2.03; H -0.96 -0.79 -2.56; H 0.55 -1.57 -2.01; H 0.60 0.11 -2.60; H -1.19 -1.21 -0.13; Si -2.88 -0.46 -0.14; H -3.07 -1.43 -1.25; H -4.19 0.28 -0.07; H -1.16 0.10 1.22; H -2.93 -1.18 1.16"}], "lowest_complexes_found": [{"what": "the products' complex", "enthalpy_over_the_free_reactants_at_298_K_kJ_mol": {"ωB97M-V": -102.6, "PW6B95-D3(BJ)": -109.1, "PBE0-D3(BJ)": -117.5, "r²SCAN-D4": -106.7, "range": "14.9 kJ/mol, 14% of their mean size", "signs": "agree"}, "entropy_at_298_K_J_mol_K": -163.6, "parting": ["W–C 3.88 Å, order 0.00", "Si–H 1.79 Å, order 0.28"], "forming": ["W–H 1.74 Å, order 0.62", "Si–C 1.88 Å, order 1.09"], "other_bonds_between_the_two": ["W–Si 2.67 Å, order 0.59", "W–H 1.74 Å, order 0.60", "H–Si 1.79 Å, order 0.28"], "charge_on_the_first_reactants_atoms_e": -0.01}]}], "rates": {"°C": [100, 200, 300, 400], "log10_rate_constant_cm3_per_molecule_and_s": {"ωB97M-V": [-19.9, -18.8, -18.1, -17.5], "PW6B95-D3(BJ)": [-18.9, -18.0, -17.4, -16.9], "PBE0-D3(BJ)": [-18.7, -17.8, -17.3, -16.8], "r²SCAN-D4": [-19.7, -18.6, -17.9, -17.4], "range": [1.2, 1.0, 0.8, 0.7]}, "ωB97M-V_log10_chance_per_collision": [-10.5, -9.5, -8.8, -8.3], "ωB97M-V_limited_at_300_°C_by": "a saddle", "ωB97M-V_tunnelling_factor_at_the_highest_saddle": [1.0, 1.0, 1.0, 1.0]}, "run_times": ["search over shapes, conformers and spins, with the learned potential OrbMol-v2, 4 runs (5 to 22 atoms): 13 to 99 s each on 4 vCPUs (AMD EPYC, Intel Xeon).", "ωB97X-D3(BJ) relaxations and vibrations, and single points in four functionals, in PySCF, 3 runs (19 to 22 atoms): 810 to 1,654 s each on 8 vCPUs (AMD EPYC).", "ωB97X-D3(BJ) relaxations and vibrations, and single points in four functionals, in PySCF, 2 runs (5 to 8 atoms): 24 to 72 s each on 4 vCPUs (AMD EPYC).", "search for a reaction's path, with the learned potential OrbMol-v2, 2 runs (27 atoms): 610 to 948 s each on 16 vCPUs (AMD EPYC, Intel Xeon).", "ωB97X-D3(BJ) saddle search and vibrations, and single points in four functionals, in PySCF (27 atoms): 3,042 s on 8 vCPUs (AMD EPYC).", "ωB97X-D3(BJ) relaxation of a complex, its vibrations, and single points in four functionals, in PySCF (27 atoms): 3,179 s on 8 vCPUs (AMD EPYC).", "CCSD(T) in a triple-zeta basis, and MP2 in that and a quadruple-zeta one, in PySCF (22 atoms): 2,992 s on 32 vCPUs (Intel Xeon).", "CCSD(T) in a triple-zeta basis, and MP2 in that and a quadruple-zeta one, in PySCF, 2 runs (5 to 8 atoms): 38 to 39 s each on 4 vCPUs (AMD EPYC).", "search for forms with the ligands in other places, with the learned potential OrbMol-v2 (19 atoms): 107 s on 4 vCPUs (AMD EPYC).", "CCSD(T) in a triple-zeta basis, and MP2 in that and a quadruple-zeta one, in PySCF (19 atoms): 1,740 s on 16 vCPUs (AMD EPYC)."]}